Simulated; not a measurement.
{"film": "amorphous Sn–Zn oxide (Sn:Zn = 1:2)", "defect": "one H in an oxygen vacancy", "series": "Single H atoms in oxygen vacancies in amorphous Sn–Zn oxide (Sn:Zn = 1:2), from site to site", "method": "Plane-wave PAW DFT in our DFT code, at the one k-point (¼, ¼, ¼) and at the film's own fixed lattice. r²SCAN found the structures, with the middle of a smooth cutoff at 330 eV in the searches and then at 540 eV. HSE06, DD-PBE0 and HISS are single points at those structures, at 510 eV. DD-PBE0 has 1/ε∞ = 0.269 of exact exchange, by the film's calculated ε∞, and HISS is a double range-separated hybrid. An even number of electrons was relaxed without spin, and then tested for a lower magnetic state in r²SCAN, but in the hybrids only at saddles with a narrow gap. \"HSE06, relaxed\" is no single point, but has each structure converged again in HSE06. At each charge DFT relaxed starting structures about the site, and for a full shell that stayed there a learned potential proposed more. The lowest form at the site was taken, which needn't be the lowest in the cell. Where hops were searched, it then settled, step by step, into any lower minimum that it reaches with its electrons kept, either over less than 0.2 eV or, if that minimum is no hop away, by a way no higher than its lowest hop. Values are for the settled form unless they say otherwise. Only forms with the H on metal were searched, and a hydroxyl beside trapped electrons may lie lower, as one did by 1.1 eV in r²SCAN in a cell of amorphous SnO₂. Further electrons count as the defect's if a metal within 4.2 Å of the H has a good share of them, so their trap may be a new bond beside it. Some starts at −1 moved metals, an O or the H by 1 to 3 Å to make room for one, and how fast such a form arises is unknown. The learned potential followed up only the first round of those starts, and only where that gave a new or lower form. A hop moves an O or H by over 1.5 Å to another site, or changes what an H is bonded to. It keeps any trapped electrons at every minimum and saddle on its way, and in r²SCAN has a barrier back of at least 0.15 eV. Its barrier is r²SCAN's highest saddle over the start, with no zero-point energy or correction for images. Where it has several, those within 0.1 eV of that one were tested too, and some lower ones, as where its prefactor is large. Its rate adds the waiting time over any of them that lengthens the wait by a quarter or more in some method. An untested one may still be the slowest. A rate is along that one way, and counts no time in any minimum but the start. A hop's end may fall further. A single hop may be undone, so these aren't the activation energies of diffusion. Climbing-image nudged elastic bands (NEBs) ran towards the likeliest neighbouring minima. A saddle was sought at each hump, and any that converged was relaxed down both sides, until saddles, or NEBs with no hump, joined the two ends, or a few rounds had run. The lowest hops found are given, with each sort of end in turn. Rates are from harmonic transition-state theory with quantum modes and no thermal expansion, times Skodje and Truhlar's tunnelling factor for a parabolic barrier. A prefactor is one saddle's rate divided by exp(−barrier/kT), so it includes the zero-point energy, which the barrier leaves out. Every method's rate has r²SCAN's prefactor, in which any other mode within 15 cm⁻¹ of zero counts as 15. The modes are the whole cell's, at the lower cutoff. Structures and charges are r²SCAN's. A metal counts as bonded to O and to H within 2.6 and 2.35 Å for Sn and 2.5 and 2.25 Å for Zn. A bond to O is broken or made if it passes that by 0.15 Å on both sides. Coordinates are in Å from the O, the vacant site, the H or the middle of two H.", "film's_making": "The film is modelled by 6 cubic and periodic cells of 154 atoms, with no surface and no hydrogen of their own. They're fully oxidised (Sn at +4, Zn at +2), so no cation dopes them, and they have no carriers. A learned potential cooled each from a melt, at 30 K/ps from 1,900 to 700 K, at no pressure. Its cations began mixed at random, and cells so small can't show whether they would separate. 1 more of this film's cells was dropped for beginning to crystallise. r²SCAN relaxed the cells to zero pressure, though a cube keeps a shear stress, mostly of 1 to 2 GPa, and aged them: it put a vacancy (neutral, and +2) or a proton at each O, or a hydride beside each metal atom, relaxed, undid that and relaxed again, and kept forms that were over 0.04 eV lower with no O–O or metal–metal bond. A wider search can still find lower ones. A sputtered or ALD film isn't made so, and its structure may differ.", "known_errors": "A random sample of defects was repeated, across some tens of amorphous oxides of In or Sn with various other cations. At the same structures, 55 r²SCAN barriers differed in VASP by 0.04 eV (root mean square; 5% of their mean). Against the RPA at the same structures, 227 barriers differed by 14% of their mean in r²SCAN, 8% in HSE06, 7% in DD-PBE0 and 18% in HISS (root mean squares). On average r²SCAN's were 7% lower, and HISS's 7% higher. The following tests are of the same methods in amorphous In–Ga–Zn oxides, and not in this film. At 34 sites r²SCAN's search was repeated with twice the effort and another seed. Of their 50 lowest barriers, 37 stayed within 0.05 eV. The rest moved by a median of 24%, and three several-fold, mostly as the defect began in another form. At the full cutoff and with opposite finite differences, 12 hops' r²SCAN prefactors moved by 0.08 of a decade (root mean square; 20%), but the harmonic approximation itself wasn't tested. Converged again in cells eight times as large, in r²SCAN at the lower cutoff, 61 barriers moved by 0.10 eV (root mean square; 12% of their mean), and most where the defect rearranges the film widely. Nine more had saddles whose filled level lay over r²SCAN's conduction edge or within 0.3 eV of it, and at least four of those ionised. Even with their electrons kept at the defect, the nine fell by 25% on average (17% in HSE06 at those structures), and two by over 75%.", "lab_check": "Nothing that this method gives for defects in this film has been checked against measurements. Against six measured amorphous oxides with Sn or Mg, HSE06's gaps were on average 31% too narrow, and HISS's and DD-PBE0's 12 and 15% off (root mean squares). What follows is of the same method in oxides of In, Ga and Zn alone. We found no measured barrier or rate that is known to be this defect's, so these values are unchecked. Models of films' anneals and transistors' drift that were built on like calculations have missed their tests against measurements.", "cell": {"atoms": "Sn22 Zn44 O88", "side_Å": 12.32, "film's_density_g/cm³": 5.98}, "site": "cell 4, site 112 (SnZn2), an O that was chosen at random, apart from its cell's others", "charges": [{"charge": "+1", "start": {"vacant_O_site_in_the_perfect_film": {"its_metals_(and_how_many_O_each_has)": "Zn at 1.92 Å (4 O), Zn at 1.95 Å (5 O), Sn at 1.98 Å (5 O)", "Bader_charge_e": -1.28, "electron's_potential_energy_over_the_mean_at_O_eV": 0.09}, "hydrogen_is": "H on metal", "hydrogen": [{"nearest_O_Å": 2.567, "its_metals": "Zn at 1.70 Å (3 O), Zn at 1.92 Å (4 O), Sn at 2.14 Å (5 O)", "Bader_charge_e": -0.47}]}, "search": "36 relaxations at neighbouring places, 25 NEBs and 30 saddles", "ionising": "It can give electrons to the conduction band, as it becomes a hydroxyl. In r²SCAN the lowest such way found has its top 1.61 eV over the start. That is only an upper bound, and has no rate, since the band lies well over its true edge at this k-point.", "hops": [{"hop": "from H on metal to a hydroxyl", "saddles_on_the_way": 3, "H_moves_Å": [2.46], "film's_change": {"furthest_move": "O by 1.17 Å", "move_over_0.5_Å": "3 O and 5 Zn", "bonds_broken": "1 Sn–O and 3 Zn–O", "bonds_made": "2 Sn–O and 4 Zn–O"}, "saddle": {"its_unstable_mode_moves_most": "H", "hydrogen": [{"nearest_O_Å": 1.547, "its_metals": "Sn at 1.83 Å (4 O)", "Bader_charge_e": -0.04}], "atoms_within_3.5_Å_of_the_moving_H_xyz": "H 0.00 0.00 0.00; O 0.21 1.44 0.52; Sn -1.44 -1.12 -0.18; Zn -0.73 1.78 -1.38; O -2.33 0.79 -0.62; Zn 1.80 0.92 1.61; Zn -1.35 1.83 1.61; O 1.50 -0.86 2.21; Zn 1.17 -0.57 -2.56; O 1.14 1.35 -2.32; O -0.60 -2.54 1.32; Zn 1.38 -2.49 1.14; O -1.51 0.07 2.70; O -1.85 -2.41 -1.65; O 2.58 2.32 0.33", "imaginary_wavenumber_cm⁻¹": 941}, "end": {"hydrogen_is": "a hydroxyl", "hydrogen": [{"nearest_O_Å": 0.967, "next_O_Å": 2.37, "between_those_O_Å": 3.11, "nearest_O's_metals": "Zn at 1.95 Å (5 O), Zn at 2.07 Å (4 O), Sn at 2.34 Å (6 O)", "Bader_charge_e": 0.54}], "trapped_electrons": {"of_the_highest_filled_level": "Sn with 4 O has 18% (and gains 0.88 e), Zn with 3 O has 9% (and gains 0.25 e)", "closest_of_those_metals": "Sn–Zn at 2.86 Å, against 3.51 in the perfect film"}}, "end_over_the_start_eV": {"r²SCAN": 0.07, "HSE06": 0.01, "DD-PBE0": 0.03, "HISS": 0.19, "HSE06, relaxed": 0.02}, "barrier_eV": {"r²SCAN": 1.2, "HSE06": 1.22, "DD-PBE0": 1.25, "HISS": 1.39, "HSE06, relaxed": 1.24}, "barrier's_range_across_methods": {"eV": 0.19, "percent_of_their_mean": 15}, "zero-point_change_eV": -0.06, "rates": {"100 °C": {"prefactor_THz": 440.0, "log10_of_the_rate_per_second": {"r²SCAN": -1.6, "HSE06": -1.9, "DD-PBE0": -2.2, "HISS": -4.2, "HSE06, relaxed": -2.1}, "range_in_decades": 2.6, "H's_rate_over_D's": 2.2}, "250 °C": {"prefactor_THz": 260.0, "log10_of_the_rate_per_second": {"r²SCAN": 2.8, "HSE06": 2.6, "DD-PBE0": 2.4, "HISS": 1.0, "HSE06, relaxed": 2.5}, "range_in_decades": 1.8, "H's_rate_over_D's": 1.7}, "400 °C": {"prefactor_THz": 210.0, "log10_of_the_rate_per_second": {"r²SCAN": 5.3, "HSE06": 5.2, "DD-PBE0": 5.0, "HISS": 3.9, "HSE06, relaxed": 5.1}, "range_in_decades": 1.4, "H's_rate_over_D's": 1.5}}}, {"hop": "H moves among the metals", "saddles_on_the_way": 1, "H_moves_Å": [3.32], "film's_change": {"furthest_move": "O by 1.07 Å", "move_over_0.5_Å": "1 O and 1 Zn", "bonds_broken": "3 Zn–O", "bonds_made": "2 Zn–O"}, "saddle": {"its_unstable_mode_moves_most": "H", "hydrogen": [{"nearest_O_Å": 2.362, "its_metals": "Zn at 1.61 Å (3 O)", "Bader_charge_e": -0.38}], "atoms_within_3.5_Å_of_the_moving_H_xyz": "H 0.00 0.00 0.00; Zn 1.06 1.08 0.54; O -1.55 0.93 1.52; O 2.36 -0.50 0.39; Zn 1.16 -1.91 1.16; O 0.66 -0.92 -2.28; Zn -1.67 -1.04 1.63; O -2.08 0.74 -1.41; Sn -1.90 2.21 -0.06; O 1.98 1.69 -1.36; Zn -0.93 0.11 -2.82; Sn 2.48 -0.27 -1.73; Zn -1.04 -2.73 -1.13; O 1.06 2.24 2.10; O -0.26 -2.21 2.56; O -1.93 -2.82 0.56", "imaginary_wavenumber_cm⁻¹": 302}, "end": {"hydrogen_is": "H on metal", "hydrogen": [{"nearest_O_Å": 2.582, "its_metals": "Zn at 1.76 Å (4 O), Zn at 1.79 Å (3 O), Zn at 1.91 Å (4 O)", "Bader_charge_e": -0.44}]}, "end_over_the_start_eV": {"r²SCAN": 0.46, "HSE06": 0.52, "DD-PBE0": 0.53, "HISS": 0.59, "HSE06, relaxed": 0.52}, "barrier_eV": {"r²SCAN": 1.36, "HSE06": 1.43, "DD-PBE0": 1.44, "HISS": 1.58, "HSE06, relaxed": 1.43}, "barrier's_range_across_methods": {"eV": 0.22, "percent_of_their_mean": 15}, "zero-point_change_eV": -0.05, "rates": {"100 °C": {"prefactor_THz": 230.0, "log10_of_the_rate_per_second": {"r²SCAN": -4.0, "HSE06": -4.9, "DD-PBE0": -5.1, "HISS": -6.9, "HSE06, relaxed": -4.9}, "range_in_decades": 2.9, "H's_rate_over_D's": 1.3}, "250 °C": {"prefactor_THz": 200.0, "log10_of_the_rate_per_second": {"r²SCAN": 1.2, "HSE06": 0.6, "DD-PBE0": 0.4, "HISS": -0.9, "HSE06, relaxed": 0.6}, "range_in_decades": 2.1, "H's_rate_over_D's": 1.3}, "400 °C": {"prefactor_THz": 190.0, "log10_of_the_rate_per_second": {"r²SCAN": 4.1, "HSE06": 3.6, "DD-PBE0": 3.5, "HISS": 2.5, "HSE06, relaxed": 3.6}, "range_in_decades": 1.6, "H's_rate_over_D's": 1.3}}}, {"hop": "from H on metal to a hydroxyl", "saddles_on_the_way": 1, "H_moves_Å": [1.95], "film's_change": {"furthest_move": "O by 0.45 Å", "bonds_broken": "1 Zn–O"}, "saddle": {"its_unstable_mode_moves_most": "H", "hydrogen": [{"nearest_O_Å": 1.295, "next_O_Å": 2.7, "between_those_O_Å": 3.08, "nearest_O's_metals": "Zn at 1.99 Å (4 O), Sn at 2.08 Å (6 O), Zn at 2.09 Å (6 O)", "Bader_charge_e": 0.08}], "atoms_within_3.5_Å_of_the_moving_H_xyz": "H 0.00 0.00 0.00; O 0.93 -0.07 -0.90; Zn -0.48 -0.67 1.54; Zn -0.65 0.69 -1.83; Sn 1.12 -2.15 -0.84; O 0.76 -2.25 1.28; Zn 2.74 0.56 -0.06; O 2.31 0.22 1.92; O -0.61 2.58 -1.52; O -1.97 2.02 1.40; Sn -3.05 0.26 0.76; O -0.71 -2.77 -1.34; O -0.26 0.41 3.16; Zn -0.23 2.21 2.49; O 2.98 -1.51 0.01; O -2.40 -1.13 2.25", "imaginary_wavenumber_cm⁻¹": 1281}, "end": {"hydrogen_is": "a hydroxyl", "hydrogen": [{"nearest_O_Å": 0.977, "next_O_Å": 2.25, "between_those_O_Å": 2.99, "nearest_O's_metals": "Zn at 1.98 Å (4 O), Sn at 2.14 Å (6 O), Zn at 2.36 Å (6 O)", "Bader_charge_e": 0.57}], "trapped_electrons": {"of_the_highest_filled_level": "Sn with 5 O has 14% (and gains 0.63 e), Zn with 3 O has 13% (and gains 0.31 e)", "closest_of_those_metals": "Sn–Zn at 2.71 Å, against 3.08 in the perfect film"}}, "end_over_the_start_eV": {"r²SCAN": 1.15, "HSE06": 1.2, "DD-PBE0": 1.26, "HISS": 1.54, "HSE06, relaxed": 1.19}, "barrier_eV": {"r²SCAN": 1.61, "HSE06": 1.77, "DD-PBE0": 1.83, "HISS": 2.11, "HSE06, relaxed": 1.76}, "barrier's_range_across_methods": {"eV": 0.5, "percent_of_their_mean": 28}, "zero-point_change_eV": -0.09, "rates": {"100 °C": {"prefactor_THz": 1700.0, "log10_of_the_rate_per_second": {"r²SCAN": -6.5, "HSE06": -8.6, "DD-PBE0": -9.5, "HISS": -13.3, "HSE06, relaxed": -8.5}, "range_in_decades": 6.8, "H's_rate_over_D's": 3.7}, "250 °C": {"prefactor_THz": 530.0, "log10_of_the_rate_per_second": {"r²SCAN": -0.8, "HSE06": -2.3, "DD-PBE0": -2.9, "HISS": -5.6, "HSE06, relaxed": -2.2}, "range_in_decades": 4.8, "H's_rate_over_D's": 2.1}, "400 °C": {"prefactor_THz": 340.0, "log10_of_the_rate_per_second": {"r²SCAN": 2.5, "HSE06": 1.3, "DD-PBE0": 0.9, "HISS": -1.3, "HSE06, relaxed": 1.4}, "range_in_decades": 3.7, "H's_rate_over_D's": 1.8}}, "notes": ["At the end, in r²SCAN, the highest filled level lies over the conduction edge or within 0.3 eV of it, so in a larger cell the band may take its electrons."]}]}], "note_on_the_runs": "A run of rough relaxations has up to four, with the time of all and the steps of the longest.", "run_times": ["rough r²SCAN relaxations of a search, in our DFT code, 9 runs (154 atoms): 473 to 1,162 s each on 4 vCPUs (AMD EPYC, Intel Xeon).", "rough r²SCAN bands, with their saddles and descents, in our DFT code, 25 runs (154 atoms): 203 to 7,600 s each on 4 vCPUs (AMD EPYC, Intel Xeon).", "r²SCAN saddle search and single point, in our DFT code, 4 runs (154 atoms): 251 to 560 s each on 8 vCPUs (AMD EPYC, Intel Xeon).", "single points in HSE06, DD-PBE0, HISS, with the search for lower states, in our DFT code, 6 runs (154 atoms): 37 to 99 s each on one H100.", "HSE06 saddle search and single point, in our DFT code, 3 runs (154 atoms): 26 to 40 s each on one H100.", "r²SCAN relaxation and single point, in our DFT code, 3 runs (154 atoms): 201 to 741 s each on 8 vCPUs (AMD EPYC, Intel Xeon).", "HSE06 relaxation and single point, in our DFT code, 3 runs (154 atoms): 20 to 38 s each on one H100.", "the whole cell's rough r²SCAN force constants, by finite differences, in our DFT code, 4 runs (154 atoms): 148 to 179 s each on one H100."]}